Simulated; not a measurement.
{"formula": "(BrF4)(AsF6)", "space_group": "P-1", "property": "Bader charges", "method": {"name": "r²SCAN+rVV10, with Bader's analysis of the density", "program": "our DFT code", "known_error": "In our tests on over 100 crystals, our DFT code's and VASP's mean charges of an element differed by 0.01 e in the median, and by about 0.3 e at most, in perchlorates, where our DFT code's match a calculation with all the electrons."}, "notes": ["Sites are numbered by element in the order of the structure's list, and are given only where an element's atoms differ by 0.05 e or more.", "A Bader charge is not an oxidation state: in a salt it's usually smaller, and in an alloy it also counts how the atoms share the space.", "Our own script averages the atoms' charges, and gives any maximum of the density on a bond between two like atoms of a non-metal or metalloid to those atoms.", "The remaining notes are on the crystal's structure and ground state.", "In a crystal of molecules, the gap in r²SCAN+rVV10 was typically 35 to 45% narrower than by G₀W₀ in our tests."], "caution": "The crystal's structure or ground state is in some doubt; see the notes after the results.", "structure": {"cell": {"a": 5.871, "b": 7.152, "c": 9.104, "alpha": 79.64, "beta": 70.97, "gamma": 80.44}, "sites": [["As", "2i", 0.0589, 0.2984, 0.2926], ["Br", "2i", 0.3822, 0.0213, 0.7518], ["F", "2i", 0.0361, 0.6913, 0.5105], ["F", "2i", 0.0846, 0.1059, 0.8223], ["F", "2i", 0.1375, 0.2581, 0.1008], ["F", "2i", 0.0823, 0.4797, 0.7479], ["F", "2i", 0.2185, 0.8048, 0.6748], ["F", "2i", 0.1945, 0.0549, 0.3341], ["F", "2i", 0.3344, 0.374, 0.2651], ["F", "2i", 0.3532, 0.901, 0.9441], ["F", "2i", 0.3849, 0.1699, 0.5735], ["F", "2i", 0.4772, 0.2048, 0.803]], "relaxed_in": "r²SCAN+rVV10", "starting_structure": "a guess, made by putting other elements into another crystal's structure, and relaxing or resizing it with learned potentials"}, "values": {"mean_charges_e": {"As": 3.25, "Br": 2.61, "F": -0.59}, "charges_of_unlike_sites_e": {"F1": -0.66, "F2": -0.43, "F3": -0.67, "F4": -0.67, "F5": -0.66, "F6": -0.66, "F7": -0.68, "F8": -0.5, "F9": -0.5, "F10": -0.43}, "mean_basin_volumes_Å3": {"As": 5.1, "Br": 9.7, "F": 14.5}}, "ground_state": {"method": "r²SCAN+rVV10", "program": "our DFT code", "energy_above_hull_meV_per_atom": 2, "magnetic_order": "none"}, "notes_on_the_results": {"notes": ["The basins leave out 10% of the cell, where the density is under 0.001 electrons per bohr³.", "The remaining notes are on the crystal's structure and ground state.", "The crystal's relaxation moved far from the starting structure."]}, "run_times": {"this_property": ["Our DFT code, r²SCAN+rVV10 single point with Bader charges (24 atoms, 128 k-points): 24 s on 16 vCPUs (Intel Xeon)."]}}